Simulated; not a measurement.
{"property": "local vibrational modes of a defect", "host": "zinc-blende GaAs", "formula": "GaAs", "defect": "N on a site of As paired with a vacancy of As", "symbol": "N_As–v_As", "charge": "+1", "space_group_of_the_host": "F-43m", "series": ["Local modes of N on a site of As paired with another defect, in zinc-blende GaAs", "Local modes of N_As–v_As in zinc-blende GaAs, by charge", "Local modes of N_As–v_As(+1) across hosts"], "method": "Every value is calculated by DFT, and not measured, in the plane-wave PAW program VASP 6.6.1, and is in the meta-GGA r²SCAN unless it's under another method's name. The cell has 64 sites, on the lattice of r²SCAN in our DFT code, with a shifted 2×2×2 k-mesh, a cutoff of 500 eV and the PAW files As_GW, Ga_d_GW and N_GW_new. Its charge has a uniform background, and its forces no correction for that. Each run began with a rough one in PBEsol, from neutral atoms, whose mismatch in charge can set off a BRMIX warning there. The form and spin that it starts from were the lowest at this charge in HSE06, in a search of many sites, shapes and spins in our DFT code, on an earlier build, in which this charge is stable for some Fermi levels. That leaves out states whose carrier spreads into the host's bands. Such a search misses a lower form in about 4% of cases. r²SCAN relaxed that start, and moved the light atom (N#1) by ±0.02 Å along three axes. The other force constants began as the perfect supercell's in r²SCAN, with guessed springs for new bonds. Those that a local mode needs were then calculated, by further moves along it, until at least 95% of it lay along calculated moves. That analysis is by our own code. To compare methods, r²SCAN, the screened hybrid HSE06 and the GGAs PBEsol and RPBE were each set to relax the defect in a cell of 64 sites with one k-point, and to move it there along the highest of those modes, up to three (only the highest of a degenerate set), allowing for a small change in their shape. All keep that one lattice. Each method's own would change its values. There is no dispersion term, spin–orbit coupling, temperature or zero-point expansion of the lattice.", "lab_check": "For modes of heavier atoms, r²SCAN passed a check against 45 measured lines in semiconductors, with none in an oxide. It found no mode for one. Its harmonic values of the rest were 2.0% off on average and 9% at worst, and its changes between defects in one host were 8% off, with the right sign in 269 of the 270 that were over 3%. HSE06 was about 2% off, and PBEsol and RPBE 3 to 4% too low. Over both H and heavier atoms, 45 isotope shifts were 4.6% off. Most of the measured lines were read in abstracts, reviews and tables, and no mode in a gap of the host's bands was among them.", "known_error": "No larger cell was tried in this host. In silicon, a cell of this size with this k-mesh mostly gave wavenumbers up to 3% lower than one of 216 sites, and another structure for H beside Pt or Ag. Harder PAW files at 950 eV changed 115 defects' modes by 0.5% on average and 7% at most. Moving every atom changed three defects' by at most 0.2%. A mode near a band's edge can count as local in one cell and not in another, and one can be missed if it's weakly localised, above all in a gap, or if it lies mostly on a displaced neighbour. Under 1,000 cm⁻¹ HSE06's values, which come from its forces, are now and then rough. ", "definitions": "A local mode here lies outside the perfect crystal's phonon bands (over 1% above their top, or in a gap and 2.5% clear of them), and has at least 30% of its kinetic energy on the light atoms and their neighbours. The defect's other atoms may have modes of their own, which are given apart, and only where they were calculated and lie over 2% above the bands. The point group is that of the atoms within about 3 Å of the defect, to 0.05 Å. Modes that it makes degenerate are given as one, at their mean, since the cell's shape and its k-points can split them, and can lower the point group too. Wavenumbers are harmonic unless they're called anharmonic, and are for each element's commonest isotope. Whether a mode shows in infrared absorption or Raman scattering isn't calculated. A light atom's force constants and own wavenumbers are with every other atom held, along its three principal axes, and aren't lines of a spectrum. Its quartiles are those of the wavenumbers among which its kinetic energy along that axis is shared once all atoms move. Inside the host's bands these are rough, since they rest mostly on the perfect crystal's force constants, and are no sharp lines. A small v is a vacancy.", "notes": ["A light atom's bond is 0.9% off that of the search, whose cell had 216 sites, so this cell may be too small for it."], "structure_in_r²SCAN": {"shape": "One N lies on a 4-fold site of As, with 4 Ga at 1.98 to 2.12 Å. A 4-fold site of As is empty, 4.09 Å from the N.", "point_group": "C1", "atoms_Å": {"N#1": "0.000 0.000 0.000", "Ga#2": "-0.976 0.988 1.405", "Ga#3": "-1.248 -1.192 -1.192", "Ga#4": "1.127 1.286 -1.234", "Ga#5": "1.250 -1.214 1.200"}, "largest_force_left_eV/Å": 0.004}, "electrons_in_r²SCAN": {"net_spin_μB": 0, "least_gap_within_one_spin_at_the_k_point_eV": 0.96, "energies_of_other_net_spins_above_it_unrelaxed_with_64_sites_and_one_k_point_eV": {"2 μB": 1.3}}, "top_of_the_host's_phonon_bands_in_r²SCAN": "285 cm⁻¹, from the force constants of a perfect cell of 216 sites. Those lack the long-range field of the longest longitudinal optical waves, which may lie higher, or in a gap. Without that field a gap among the optical bands can also close, and a mode in it then isn't listed.", "local_modes": [{"r²SCAN_wavenumber_cm⁻¹": 522, "degeneracy": 1, "lies": "83% above the host's phonon bands", "motion": "It mainly stretches Ga#2–N#1.", "shares_of_its_kinetic_energy": {"N#1": 0.92, "Ga#2": 0.07}, "moves_for_a_longest_of_1": {"N#1": "0.40 -0.44 -0.81", "Ga#2": "-0.06 0.06 0.09"}, "changes_of_bonds_with_those_moves": {"N#1–Ga#2": 1.11, "N#1–Ga#3": -0.49, "N#1–Ga#4": -0.43}, "direction_of_N#1's_move": "18° from a ⟨111⟩ direction", "isotopes_in_r²SCAN": [{"change": "¹⁵N in place of ¹⁴N at N#1", "wavenumber_cm⁻¹": 506, "shift_cm⁻¹": -16.1}], "by_method_with_64_sites_and_one_k_point_cm⁻¹": {"r²SCAN": 533, "HSE06": 542, "PBEsol": 514, "RPBE": 514}, "methods'_range_as_%_of_their_mean": 5.2}, {"r²SCAN_wavenumber_cm⁻¹": 435, "degeneracy": 1, "lies": "52% above the host's phonon bands", "shares_of_its_kinetic_energy": {"N#1": 0.94}, "moves_for_a_longest_of_1": {"N#1": "-0.70 -0.71 0.04", "Ga#3": "0.04 0.04 0.01", "Ga#4": "0.03 0.04 -0.01"}, "changes_of_bonds_with_those_moves": {"N#1–Ga#3": -0.85, "N#1–Ga#4": 0.88}, "direction_of_N#1's_move": "2° from a ⟨110⟩ direction", "isotopes_in_r²SCAN": [{"change": "¹⁵N in place of ¹⁴N at N#1", "wavenumber_cm⁻¹": 421, "shift_cm⁻¹": -13.8}], "by_method_with_64_sites_and_one_k_point_cm⁻¹": {"r²SCAN": 436, "HSE06": 445, "PBEsol": 427, "RPBE": 436}, "methods'_range_as_%_of_their_mean": 4.2}, {"r²SCAN_wavenumber_cm⁻¹": 407, "degeneracy": 1, "lies": "43% above the host's phonon bands", "shares_of_its_kinetic_energy": {"N#1": 0.94}, "moves_for_a_longest_of_1": {"N#1": "-0.59 0.55 -0.60", "Ga#5": "0.04 -0.04 0.03"}, "changes_of_bonds_with_those_moves": {"N#1–Ga#2": -0.16, "N#1–Ga#3": -0.4, "N#1–Ga#4": -0.4, "N#1–Ga#5": 1.06}, "direction_of_N#1's_move": "2° from a ⟨111⟩ direction", "isotopes_in_r²SCAN": [{"change": "¹⁵N in place of ¹⁴N at N#1", "wavenumber_cm⁻¹": 394, "shift_cm⁻¹": -12.9}], "by_method_with_64_sites_and_one_k_point_cm⁻¹": {"r²SCAN": 398, "HSE06": 406, "PBEsol": 390, "RPBE": 396}, "methods'_range_as_%_of_their_mean": 4.1}], "light_atoms_in_r²SCAN": [{"atom": "N#1", "neighbours_Å": {"Ga#2": 1.976, "Ga#3": 2.098, "Ga#4": 2.109, "Ga#5": 2.116}, "principal_axes": [{"axis": "-0.39 0.44 0.81", "force_constant_eV/Å²": 13.0, "own_wavenumber_cm⁻¹": 502, "quartiles_cm⁻¹": [520, 520, 520]}, {"axis": "0.70 0.71 -0.04", "force_constant_eV/Å²": 9.25, "own_wavenumber_cm⁻¹": 424, "quartiles_cm⁻¹": [430, 430, 430]}, {"axis": "0.59 -0.55 0.58", "force_constant_eV/Å²": 8.1, "own_wavenumber_cm⁻¹": 397, "quartiles_cm⁻¹": [410, 410, 410]}]}], "bonds_by_method_with_64_sites_and_one_k_point_Å": {"N#1–Ga#2": {"r²SCAN": 1.969, "HSE06": 1.961, "PBEsol": 1.967, "RPBE": 1.98}}, "host_crystal": {"primitive_cell_Å": ["2.8340 -2.8341 0.0000", "-2.8340 0.0000 -2.8340", "2.8340 2.8341 0.0000"], "supercell_matrices": {"64 sites": [[2, 4, 2], [2, 0, 2], [2, 0, -2]]}}, "run_times": ["r²SCAN relaxation, force constants and local modes, in VASP, in the small cell, on a 2×2×2 k-mesh (63 atoms): 3,448 s on 32 vCPUs (AMD EPYC).", "r²SCAN relaxation and displacements, in VASP, in the small cell (63 atoms): 2,017 s on 16 vCPUs (AMD EPYC).", "HSE06 relaxation and displacements, in VASP, in the small cell (63 atoms): 1,935 s on 32 vCPUs (Intel Xeon).", "PBEsol relaxation and displacements, in VASP, in the small cell (63 atoms): 503 s on 16 vCPUs (Intel Xeon).", "RPBE relaxation and displacements, in VASP, in the small cell (63 atoms): 489 s on 16 vCPUs (AMD EPYC).", "r²SCAN single point at another spin, in VASP, in the small cell (63 atoms): 237 s on 32 vCPUs (AMD EPYC)."]}